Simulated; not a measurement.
{"property": "how strain changes a point defect's energies", "host": "silicon", "formula": "Si", "defect": "Pt on a site of Si paired with an interstitial Li", "symbol": "Pt_Si–Li_i", "method": "Plane-wave PAW DFT, in a supercell of 256 sites with one k-point away from Γ, Gaussian smearing of 0.01 eV and no symmetry, at 0 K and without vibrations, dispersion or spin–orbit coupling. Each charge starts from its own lowest site, structure and spin, which a search of many sites, rebonded shapes and random moves had found in r²SCAN and HSE06, without strain and with an older build. Other low shapes or spins were tried again here, and any that came lower was taken. HSE06 relaxed the atoms to 0.005 eV/Å without strain, and to 0.01 at each strain of the series. DD-r²SCAN and r²SCAN each moved the atoms again, without strain. Each method has its own lattice and elastic constants, and its cutoff's middle is 390 eV in HSE06, 570 eV in DD-r²SCAN and 570 eV in r²SCAN. DD-r²SCAN is a dielectric-dependent global hybrid on r²SCAN, whose 8.5% of exact exchange is the inverse of r²SCAN's optical permittivity. G₀W₀ gives only the slope of the host's gap, on r²SCAN's orbitals and lattice and among 6×6×6 k-points, and warned that its gap or screening isn't converged. Each relaxed cell was searched for lower electronic states, with an open shell's net spin held. A strained one starts from the unstrained structure and magnetic order, so another form may come lower under strain. Dipoles come from the stress less the perfect supercell's, averaged over the defect's own symmetry. Charged formation energies have Kumagai and Oba's correction, with r²SCAN's static permittivity and its slope in the strain. Their dipoles take the band edge's own slope, in place of the program's estimated offset.", "known_error": "Against measurements, and as a share of their mean size, HSE06 missed the volumes of 12 dopants in Si, Ge, GaAs and diamond by 20% on average, the pressure shifts of 16 levels in Si, Ge, GaAs and InP by 19%, and the traceless dipoles of 6 defects in Si and diamond by 26%, with every clear sign right. Most of those levels' shifts are largely the band's own. No other host was checked, and so no oxide or nitride.", "definitions": "Strain and stress are positive in tension. The conventional cell's a lies along x and its b in the plane of x and y, and tensors are listed as xx, yy, zz, yz, xz and xy. The elastic dipole is minus the formation energy's slope in the strain, with the atoms' chemical potentials fixed. The relaxation volume is that energy's slope in the pressure, where 1 Å³ is 6.24 meV/GPa. It's the crystal's change of volume at a fixed number of sites. An atom's listed neighbours are only its nearest, and may leave out bonds that are over about a tenth longer. A charged defect's values depend on where its electrons go, and have the Fermi level tied to the valence band's top unless they name the conduction band. Where a strain splits either edge, dipoles and slopes take its mean, while the series takes the highest valence state and the lowest conduction one. Under biaxial strain the crystal is a film on the named plane with a free face, and under uniaxial stress a bar along the named direction with free sides, both by linear elasticity. Planes or directions that are alike in HSE06 are listed apart where another method tells them apart. They may be alike only by chance. Otherwise that method's state has less symmetry, or a slight distortion was averaged away in HSE06, and then which of them is singled out is arbitrary. Slopes are for the printed orientation under each equivalent plane or direction. The series takes at each sign the one that lowers the energy most, as if the defect could turn. Each charge is oriented and turned by itself, so the difference of two charges' printed slopes needn't be a level's.", "notes": ["At the charge +1: Another spin lay close in the search, so the spin is uncertain.", "At the charge 0: Another spin lay close in the search, so the spin is uncertain.", "At the charge -1: Another spin lay close in the search, so the spin is uncertain.", "At a biaxial strain of -1% in HSE06, the charge +1 may have changed its form, as an atom moved 0.18 Å and its energy is 18 meV lower than the stresses account for."], "host_crystal": {"space_group": "Fd-3m", "a_b_c_Å": {"HSE06": [5.439, 5.439, 5.439], "DD-r²SCAN": [5.438, 5.438, 5.438], "r²SCAN": [5.444, 5.444, 5.444]}, "volume_per_atom_Å3": {"HSE06": 20.11, "DD-r²SCAN": 20.1, "r²SCAN": 20.17}, "bulk_modulus_GPa": {"HSE06": 98, "DD-r²SCAN": 99, "r²SCAN": 97}, "elastic_constants_in_HSE06_GPa": {"C11": 169, "C12": 63, "C44": 81}, "band_gap_eV": {"HSE06": 1.14, "DD-r²SCAN": 1.13, "r²SCAN": 0.77}, "gap_under_pressure_meV_per_GPa": {"HSE06": -17.8, "DD-r²SCAN": -17.0, "r²SCAN": -17.7, "G₀W₀": -15.4}, "dipole_to_add_per_unit_charge_for_the_conduction_band_in_HSE06_eV": [-1.7, -1.7, -1.7, 0.0, 0.0, 0.0]}, "states": [{"charge": 1, "net_spin_μB": 0, "structure_in_HSE06": {"point_group_within_0.04_Å": "m", "in_words": "One Li lies between the sites, with 9 Si at 2.43 to 2.79 Å and 1 Pt at 2.51 Å. One Pt has 4 Si at 2.34 to 2.37 Å and 1 Li at 2.51 Å, and lies 0.23 Å from a site of Si, which in the perfect crystal has 4 neighbours at a mean 2.35 Å.", "nearest_atoms_Å": ["Li -0.70 -0.70 0.76", "Pt 0.70 0.70 -0.76", "Si 2.20 2.19 -1.77", "Si -0.78 -0.78 -1.82", "Si 2.03 -0.56 0.74", "Si -0.56 2.02 0.75", "Si -2.03 0.75 2.19", "Si 0.75 -2.03 2.19", "Si -2.17 -2.17 -0.57", "Si -0.66 -3.41 0.83", "Si -3.41 -0.67 0.83", "Si -0.65 -0.65 3.55"]}, "elastic_dipole_eV": {"HSE06": [4.5, 4.5, -2.4, 0.2, 0.2, 7.8], "DD-r²SCAN": [4.7, 4.7, -2.2, 0.0, 0.0, 7.7], "r²SCAN": [4.7, 4.7, -1.9, -0.2, -0.2, 7.6]}, "relaxation_volume_Å3": {"HSE06": 3.6, "DD-r²SCAN": 3.9, "r²SCAN": 4.2}, "relaxation_volume_with_the_Fermi_level_at_the_conduction_band_Å3": {"HSE06": 0.7, "DD-r²SCAN": 1.2, "r²SCAN": 1.4}, "slopes_of_the_formation_energy": {"meV_per_%_of_biaxial_strain": {"(0 0 1)": {"HSE06": -107, "DD-r²SCAN": -110, "r²SCAN": -109}, "(0 1 0), (1 0 0)": {"HSE06": 12, "DD-r²SCAN": 9, "r²SCAN": 6}}, "meV_per_%_of_strain_under_uniaxial_stress": {"[1 1 0]": {"HSE06": -133, "DD-r²SCAN": -134, "r²SCAN": -131}, "[1 -1 0]": {"HSE06": 33, "DD-r²SCAN": 31, "r²SCAN": 30}, "[1 0 -1], [0 1 -1]": {"HSE06": 8, "DD-r²SCAN": 4, "r²SCAN": 1}, "[0 1 1], [1 0 1]": {"HSE06": 4, "DD-r²SCAN": 4, "r²SCAN": 5}}}}, {"charge": 0, "net_spin_μB": 1, "structure_in_HSE06": {"point_group_within_0.04_Å": "m", "in_words": "One Li lies between the sites, with 9 Si at 2.43 to 2.73 Å and 1 Pt at 2.48 Å. One Pt has 4 Si at 2.33 to 2.36 Å and 1 Li at 2.48 Å, and lies 0.18 Å from a site of Si, which in the perfect crystal has 4 neighbours at a mean 2.35 Å. The largest moments, in μB, are 0.25 on Pt, 0.12 on Si and 0.11 on Si.", "nearest_atoms_Å": ["Li -0.70 -0.75 0.70", "Pt 0.70 0.75 -0.70", "Si 2.17 1.82 -2.15", "Si -0.76 1.84 0.78", "Si 2.03 -0.65 0.65", "Si -0.65 -0.66 -2.03", "Si -2.06 -2.15 -0.75", "Si 0.76 -2.14 2.06", "Si -2.16 0.61 2.17", "Si -3.42 -0.79 0.69", "Si -0.68 -0.79 3.43", "Si -0.67 -3.49 0.67"]}, "Bader_charges_and_volumes_in_HSE06": "Li +0.84 e and 3.0 Å³; Pt -1.92 e and 29.9 Å³", "elastic_dipole_eV": {"HSE06": [5.7, -3.8, 5.7, -0.8, -3.9, 0.8], "DD-r²SCAN": [5.6, -3.3, 5.8, 0.1, -4.0, 2.2], "r²SCAN": [5.7, -3.3, 5.7, -1.2, -3.7, 1.2]}, "relaxation_volume_Å3": {"HSE06": 4.1, "DD-r²SCAN": 4.3, "r²SCAN": 4.5}, "slopes_of_the_formation_energy": {"meV_per_%_of_biaxial_strain": {"(0 0 1), (1 0 0)": {"HSE06": 23, "DD-r²SCAN": 18, "r²SCAN": 17}, "(0 1 0)": {"HSE06": -142, "DD-r²SCAN": -138, "r²SCAN": -139}}, "meV_per_%_of_strain_under_uniaxial_stress": {"[1 1 0]": {"HSE06": 2, "DD-r²SCAN": -14, "r²SCAN": -5}, "[1 -1 0]": {"HSE06": 20, "DD-r²SCAN": 32, "r²SCAN": 21}, "[1 0 -1]": {"HSE06": -108, "DD-r²SCAN": -107, "r²SCAN": -104}, "[0 1 1]": {"HSE06": 20, "DD-r²SCAN": 6, "r²SCAN": 21}, "[1 0 1]": {"HSE06": -25, "DD-r²SCAN": -22, "r²SCAN": -26}, "[0 1 -1]": {"HSE06": 2, "DD-r²SCAN": 9, "r²SCAN": -5}}}}, {"charge": -1, "net_spin_μB": 2, "structure_in_HSE06": {"point_group_within_0.04_Å": "m", "in_words": "One Li lies between the sites, with 3 Si at 2.45 to 2.47 Å, 1 Pt at 2.45 Å and 6 Si at 2.63 to 2.75 Å. One Pt has 4 Si at 2.32 to 2.34 Å and 1 Li at 2.45 Å, and lies 0.16 Å from a site of Si, which in the perfect crystal has 4 neighbours at a mean 2.35 Å. The largest moments, in μB, are 0.51 on Pt, 0.17 on Si, 0.17 on Si and 0.12 on Si.", "nearest_atoms_Å": ["Li 0.74 -0.69 0.69", "Pt -0.73 0.69 -0.69", "Si -1.91 2.11 -2.11", "Si -1.89 -0.74 0.74", "Si 0.71 1.98 0.63", "Si 0.71 -0.63 -1.98", "Si 2.16 -2.07 -0.75", "Si 2.16 0.75 2.07", "Si -0.65 -2.14 2.14", "Si 0.78 -0.69 3.42", "Si 0.78 -3.42 0.69", "Si 3.49 -0.69 0.69"]}, "elastic_dipole_eV": {"HSE06": [0.7, 3.9, 3.9, -4.0, 0.9, -0.9], "DD-r²SCAN": [0.9, 4.0, 4.0, -3.9, 1.0, -1.0], "r²SCAN": [1.1, 3.8, 3.8, -3.8, 1.2, -1.2]}, "relaxation_volume_Å3": {"HSE06": 4.6, "DD-r²SCAN": 4.8, "r²SCAN": 4.8}, "relaxation_volume_with_the_Fermi_level_at_the_conduction_band_Å3": {"HSE06": 7.5, "DD-r²SCAN": 7.5, "r²SCAN": 7.7}, "slopes_of_the_formation_energy": {"meV_per_%_of_biaxial_strain": {"(0 0 1), (0 1 0)": {"HSE06": -17, "DD-r²SCAN": -20, "r²SCAN": -21}, "(1 0 0)": {"HSE06": -73, "DD-r²SCAN": -73, "r²SCAN": -69}}, "meV_per_%_of_strain_under_uniaxial_stress": {"[1 1 0], [1 0 -1]": {"HSE06": 1, "DD-r²SCAN": 1, "r²SCAN": 3}, "[1 -1 0], [1 0 1]": {"HSE06": -17, "DD-r²SCAN": -20, "r²SCAN": -22}, "[0 1 1]": {"HSE06": 9, "DD-r²SCAN": 8, "r²SCAN": 7}, "[0 1 -1]": {"HSE06": -77, "DD-r²SCAN": -76, "r²SCAN": -72}}}}], "levels": [{"transition": "(+1/0)", "above_the_valence_band_eV": {"HSE06": 0.51, "DD-r²SCAN": 0.49, "r²SCAN": 0.34}, "growth_of_its_distance_from_the_valence_band_meV_per_GPa": {"HSE06": 3, "DD-r²SCAN": 3, "r²SCAN": 2}, "growth_of_its_distance_from_the_conduction_band_meV_per_GPa": {"HSE06": -21, "DD-r²SCAN": -20, "r²SCAN": -20}}, {"transition": "(0/-1)", "above_the_valence_band_eV": {"HSE06": 0.92, "DD-r²SCAN": 0.87, "r²SCAN": 0.7}, "growth_of_its_distance_from_the_valence_band_meV_per_GPa": {"HSE06": 3, "DD-r²SCAN": 3, "r²SCAN": 2}, "growth_of_its_distance_from_the_conduction_band_meV_per_GPa": {"HSE06": -21, "DD-r²SCAN": -20, "r²SCAN": -20}}], "agreement_of_the_methods": "Each of the defect's volumes and slopes has 3 methods. Of the 24 that aren't close to zero, they differ on the sign of 2 (the uniaxial slope for the charge 0 on [1 1 0] and the uniaxial slope for the charge 0 on [0 1 -1]), and their range is a median 12% of the largest size. They agree on the order of the charges' volumes.", "series_in_HSE06": {"hydrostatic_pressure": {"volume_change_%": [-1.5, 0.0, 1.5], "pressure_GPa": [1.52, 0.0, -1.42], "band_gap_eV": [1.109, 1.136, 1.162], "charge_+1": {"change_in_formation_energy_meV": [33, 0, -33], "the_same_at_the_conduction_band_meV": [6, 0, -7], "mean_distance_from_Li_to_its_6_nearest_Si_Å": [2.54, 2.552, 2.565], "mean_distance_from_Pt_to_its_4_nearest_Si_Å": [2.351, 2.36, 2.368]}, "charge_0": {"change_in_formation_energy_meV": [38, 0, -38], "mean_distance_from_Li_to_its_4_nearest_Si_Å": [2.472, 2.483, 2.494], "mean_distance_from_Pt_to_its_4_nearest_Si_Å": [2.341, 2.349, 2.358]}, "charge_-1": {"change_in_formation_energy_meV": [42, 0, -42], "mean_distance_from_Li_to_its_8_nearest_Si_Å": [2.588, 2.601, 2.614], "mean_distance_from_Pt_to_its_4_nearest_Si_Å": [2.328, 2.336, 2.344]}, "(+1/0)_above_the_valence_band_eV": [0.519, 0.515, 0.51], "(0/-1)_above_the_valence_band_eV": [0.925, 0.921, 0.916]}, "biaxial_strain_on_(0 0 1)_unless_another_is_named": {"strain_%": [-2.0, -1.0, 0.0, 1.0, 2.0], "stress_GPa": [-3.92, -1.9, 0.0, 1.8, 3.49], "volume_change_per_unit_strain": 1.26, "band_gap_eV": [0.89, 1.015, 1.136, 0.965, 0.799], "rise_of_the_valence_top_beyond_its_mean_slope_meV": [97, 46, 0, 86, 169], "what_spin–orbit_coupling_would_add_to_that_rise_meV": [0, 0, 0, -14, -16], "charge_+1": {"plane": ["(0 1 0)", "(0 1 0)", null, "(0 0 1)", "(0 0 1)"], "change_in_formation_energy_meV": [-114, -35, 0, -22, -46], "the_same_at_the_conduction_band_meV": [-360, -156, 0, -193, -383], "mean_distance_from_Li_to_its_6_nearest_Si_Å": [2.546, 2.552, 2.552, 2.564, 2.576], "mean_distance_from_Pt_to_its_4_nearest_Si_Å": [2.348, 2.354, 2.36, 2.368, 2.376]}, "charge_0": {"plane": ["(0 0 1)", "(0 0 1)", null, "(0 1 0)", "(0 1 0)"], "change_in_formation_energy_meV": [-114, -40, 0, -141, -280], "mean_distance_from_Li_to_its_4_nearest_Si_Å": [2.465, 2.472, 2.483, 2.487, 2.491], "mean_distance_from_Pt_to_its_4_nearest_Si_Å": [2.335, 2.342, 2.349, 2.357, 2.364]}, "charge_-1": {"plane": ["(0 0 1)", "(0 0 1)", null, "(1 0 0)", "(1 0 0)"], "change_in_formation_energy_meV": [-121, -44, 0, -161, -321], "mean_distance_from_Li_to_its_8_nearest_Si_Å": [2.586, 2.593, 2.601, 2.616, 2.631], "mean_distance_from_Pt_to_its_4_nearest_Si_Å": [2.322, 2.329, 2.336, 2.343, 2.35]}, "(+1/0)_above_the_valence_band_eV": [0.515, 0.51, 0.515, 0.395, 0.281], "(0/-1)_above_the_valence_band_eV": [0.913, 0.916, 0.921, 0.901, 0.879], "notes": ["At -2% and +2%, (0/-1) lies in the conduction band, so the charge -1 isn't stable in the gap there, though the supercell holds it."]}, "uniaxial_stress_along_[1 1 0]_unless_another_is_named": {"strain_%": [-1.0, 0.0, 1.0], "stress_GPa": [-1.76, 0.0, 1.7], "volume_change_per_unit_strain": 0.59, "band_gap_eV": [1.027, 1.136, 1.048], "rise_of_the_valence_top_beyond_its_mean_slope_meV": [74, 0, 40], "what_spin–orbit_coupling_would_add_to_that_rise_meV": [-13, 0, -5], "charge_+1": {"direction": ["[1 -1 0]", null, "[1 1 0]"], "change_in_formation_energy_meV": [38, 0, -90], "the_same_at_the_conduction_band_meV": [-71, 0, -178], "mean_distance_from_Li_to_its_6_nearest_Si_Å": [2.545, 2.552, 2.555], "mean_distance_from_Pt_to_its_4_nearest_Si_Å": [2.356, 2.36, 2.364]}, "charge_0": {"direction": ["[1 -1 0]", null, "[1 0 -1]"], "change_in_formation_energy_meV": [-47, 0, -106], "mean_distance_from_Li_to_its_4_nearest_Si_Å": [2.482, 2.483, 2.482], "mean_distance_from_Pt_to_its_4_nearest_Si_Å": [2.345, 2.349, 2.353]}, "charge_-1": {"direction": ["[0 1 1]", null, "[0 1 -1]"], "change_in_formation_energy_meV": [-85, 0, -118], "mean_distance_from_Li_to_its_8_nearest_Si_Å": [2.592, 2.601, 2.607], "mean_distance_from_Pt_to_its_4_nearest_Si_Å": [2.333, 2.336, 2.34]}, "(+1/0)_above_the_valence_band_eV": [0.43, 0.515, 0.499], "(0/-1)_above_the_valence_band_eV": [0.883, 0.921, 0.91]}}, "run_times": ["r²SCAN relaxation and search for lower states of the perfect supercell, in the DFT code (256 atoms): 229 s on 16 vCPUs (AMD EPYC).", "r²SCAN relaxation, in the DFT code, 2 runs (257 atoms): 454 to 954 s each on 8 vCPUs (AMD EPYC 9755).", "r²SCAN relaxation, in the DFT code, 4 runs (257 atoms): 248 to 769 s each on 16 vCPUs (AMD EPYC 9755).", "HSE06 relaxation and search for lower states of the perfect supercell, in the DFT code (256 atoms): 30 s on one H200.", "HSE06 relaxation, in the DFT code, 6 runs (257 atoms): 16 to 45 s each on one H100.", "HSE06 relaxation and search for lower states, in the DFT code, 4 runs (257 atoms): 47 to 61 s each on one H100.", "HSE06 relaxations and searches for lower states under strain of the perfect supercell, in the DFT code, 3 runs (256 atoms): 59 to 105 s each on one H100.", "HSE06 relaxations and searches for lower states under strain of the perfect supercell, in the DFT code, 6 runs (256 atoms): 56 to 110 s each on one H200.", "HSE06 relaxations and searches for lower states under strain, in the DFT code, 3 runs (257 atoms): 316 to 373 s each on one H100.", "DD-r²SCAN relaxation and search for lower states of the perfect supercell, in the DFT code (256 atoms): 62 s on one H200.", "DD-r²SCAN relaxation and search for lower states, in the DFT code, 3 runs (257 atoms): 81 to 141 s each on one H100.", "r²SCAN relaxation and search for lower states, in the DFT code, 3 runs (257 atoms): 636 to 1,358 s each on 16 vCPUs (AMD EPYC 9755, Intel Xeon 6975P-C)."]}